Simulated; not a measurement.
{"title": "H dissolved in Pd, between its sites and at its vacancies", "series": ["H in elemental metals, at vacancies", "H in elemental metals, between the sites", "Light impurities in Pd, at vacancies", "Light impurities in Pd, between the sites"], "method": "Plane-wave PAW DFT in VASP 6.6.1, in a neutral periodic cell of the ideal crystal, of fixed size, with no spin–orbit coupling. The supercells have no spin, though PBEsol tested the guest's main structures for a moment. The learned potentials PET-OMat-S 1.0 and PET-MAD-S 1.6 proposed structures and shaped the optimiser's steps, and give none of the values. r²SCAN relaxed them with quicker settings: a coarse 2×2×2 k-mesh, a smearing of 0.2 eV, a cutoff of 400 eV, and softer PAW datasets, some with fewer semicore shells. Those also gave the guest's force constants, by central differences with the host held still. Its final energies are single points at 500 eV, with the recommended or harder datasets, on a 5×5×5 mesh in the coarse mesh's density (Harris's energy), extrapolated from a smearing of 0.1 eV to none. For those each structure was given any symmetry that it had within 0.1 Å, and stretched to those datasets' lattice, which was relaxed at 800 eV. r²SCAN+rVV10, PBEsol and RPBE gave single points at those structures on the coarse mesh, stretched to each one's own lattice (for r²SCAN+rVV10 only to first order, by the pressure), and take r²SCAN's correction for the mesh and its force constants. Each relaxed its own gases and elements.", "search": "Each potential relaxed the guest from starts all over the crystal and within 2.8 Å of each vacancy, and shook the lowest forms. r²SCAN screened the unlike low ones by single points, and relaxed the likeliest. A lower form can be missed, and the guest meets no other defect or guest. Twenty random cases were searched again, harder and from another seed but with the same potentials. They gave no lower interstitial, and one trap that was 0.04 eV lower. ", "definitions": "A solution energy is that of putting one guest atom in the crystal, in the lowest form found, and is positive where that costs energy. It's static unless it has the zero-point energies, of the guest and the gas alone. At a vacancy the guest may take the empty site or lie beside it, and the removed atom joins the host. A binding energy is that gained when an interstitial guest meets a vacancy that is already there. A solubility is the guests per host atom in equilibrium with 1 bar of each named gas, for an ideal gas and guests that don't meet. Above about −2 it only says how far the guest's activity must fall for the solution to be dilute, and any compound that the guest forms with the host would cap it. Values at a temperature count the guest's own harmonic vibrations and its equivalent places, but not the host's vibrations, expansion, melting or changes of phase, which can be worth a decade or two. A relaxation volume is the defect's swelling of the crystal at a fixed shape: the rise in the cell's pressure times its volume, over the bulk modulus for an even scaling of the perfect crystal. A free crystal's can differ much where the crystal is anisotropic or its atoms shift under pressure, and a small one even in sign. The strain energy is roughly what the even swelling would release, and hasn't been taken off.", "known_errors": "The main method was set against measurements of hydrogen in metals: 12 heats of solution were off by 24% on average (0.11 eV, at worst 0.29, and 4 too high), and their changes between hosts by 29%, with the right sign in 52 of the 53 large ones; 4 solubilities were off by 0.6 decades on average (at worst 0.8, and 1 too high); 6 vacancies' binding or dissociation energies were off by 10% on average (0.07 eV, at worst 0.13, and 4 too high), and their changes between hosts by 17%, with the right sign in 13 of the 13 large ones. That met our marks for the heats of solution, solubilities and vacancies' binding or dissociation energies. Any other quantity here is unchecked. In tests, a still finer mesh moved solution and binding energies by up to 0.07 eV (6%) in eight cases, harder datasets at 600 eV by up to 0.04 eV (1%) in six, and a self-consistent density moved five solution energies by up to 0.03 eV (1%). Seventeen metals' vacancies were within 3% of a second program's. The fine mesh's own correction can be 0.6 eV (20 to 60%), so the other methods, which borrow it, aren't wholly independent. The cell's size wasn't tested. Relaxation volumes come from the coarse mesh, and were up to 12% off for five interstitials, and probably about 20% for copper's vacancy, though one doubtful test gave 50%.", "doubts": ["With spin, r²SCAN makes this crystal ferromagnetic, though PBEsol doesn't. These runs leave that out."], "host": {"name": "Pd", "structure": "face-centred cubic", "space_group": "Fm-3m (225)", "r²SCAN lattice constants, Å": [3.915, 3.915, 3.915], "r²SCAN bulk modulus, under a uniform stretch with no relaxation, GPa": 184, "supercell": "108 sites, about 12 Å or more from their images"}, "forms": {"as an interstitial": {"solution energy, eV": {"from H₂ gas": {"static": {"r²SCAN": -0.09, "r²SCAN+rVV10": -0.12, "PBEsol": -0.34, "RPBE": 0.05}, "with zero-point energies": {"r²SCAN": -0.17, "r²SCAN+rVV10": -0.2, "PBEsol": -0.42, "RPBE": -0.03}}}, "agreement": "r²SCAN, r²SCAN+rVV10, PBEsol and RPBE put the static solution energy from H₂ gas from -0.34 to 0.05 eV, a spread of 433% of r²SCAN's value, and differ on its sign.", "log₁₀ of the solubility in this form": {"under H₂": {"100 °C": {"r²SCAN": -0.1, "r²SCAN+rVV10": 0.4, "PBEsol": 3.4, "RPBE": -1.9}, "400 °C": {"r²SCAN": -1.0, "r²SCAN+rVV10": -0.7, "PBEsol": 0.9, "RPBE": -2.0}, "800 °C": {"r²SCAN": -1.3, "r²SCAN+rVV10": -1.2, "PBEsol": -0.2, "RPBE": -2.0}}}, "r²SCAN's lowest form": {"note": "This is the lowest form only without vibrations. With zero-point energies one whose nearest atoms are 6 Pd lies 0.13 eV under it, and the values with vibrations count that one.", "form": "The guest lies 1.69 Å from the nearest site, which is one of Pd.", "guest's nearest atoms' distances, Å": {"Pd": [1.77, 1.77, 1.77, 1.77]}, "guest's Bader charge, e": -0.06, "guest's Bader volume, Å³": 2.4, "quanta of the guest's vibrations, meV": [125, 125, 125], "relaxation volume, Å³": 3.9, "strain energy of the fixed cell, eV": 0.01, "atoms around the guest (x y z from it, Å)": "Pd 1.02 1.02 1.02; Pd -1.02 -1.02 1.02; Pd 1.02 -1.02 -1.02; Pd -1.02 1.02 -1.02; Pd 0.98 0.98 -2.95; Pd -0.98 -0.98 -2.95; Pd 0.98 -0.98 2.95; Pd -0.98 0.98 2.95; Pd -2.95 0.98 0.98; Pd 2.95 -0.98 0.98; Pd 0.98 -2.95 0.98; Pd -0.98 2.95 0.98; Pd -2.95 -0.98 -0.98; Pd 2.95 0.98 -0.98; Pd 0.98 2.95 -0.98; Pd -0.98 -2.95 -0.98"}, "other low forms": [{"static energy over that form, eV": {"r²SCAN": 0.01, "r²SCAN+rVV10": -0.02, "PBEsol": -0.17, "RPBE": -0.02}, "in r²SCAN": {"form": "The guest lies 1.96 Å from the nearest site, which is one of Pd.", "guest's nearest atoms' distances, Å": {"Pd": [1.98, 1.98, 1.98, 1.98, 1.98, 1.98]}, "guest's Bader charge, e": -0.04, "guest's Bader volume, Å³": 2.6, "quanta of the guest's vibrations, meV": [34, 34, 34], "relaxation volume, Å³": 2.5, "strain energy of the fixed cell, eV": 0.0, "atoms around the guest (x y z from it, Å)": "Pd 0.00 0.00 -1.98; Pd 0.00 0.00 1.98; Pd -1.98 0.00 0.00; Pd 1.98 0.00 0.00; Pd 0.00 -1.98 0.00; Pd 0.00 1.98 0.00; Pd -1.97 -1.97 -1.97; Pd -1.97 1.97 -1.97; Pd 1.97 -1.97 -1.97; Pd 1.97 1.97 -1.97; Pd -1.97 -1.97 1.97; Pd -1.97 1.97 1.97; Pd 1.97 -1.97 1.97; Pd 1.97 1.97 1.97"}}]}, "at a vacancy": {"lone vacancy's formation energy, eV": {"r²SCAN": 1.2, "r²SCAN+rVV10": 1.35, "PBEsol": 1.44, "RPBE": 1.02}, "solution energy, with the making of the vacancy, eV": {"from H₂ gas": {"static": {"r²SCAN": 0.86, "r²SCAN+rVV10": 0.97, "PBEsol": 0.95, "RPBE": 0.89}, "with zero-point energies": {"r²SCAN": 0.89, "r²SCAN+rVV10": 1.01, "PBEsol": 0.99, "RPBE": 0.93}}}, "binding energy, eV": {"static": {"r²SCAN": 0.25, "r²SCAN+rVV10": 0.26, "PBEsol": 0.15, "RPBE": 0.19}, "with zero-point energies": {"r²SCAN": 0.14, "r²SCAN+rVV10": 0.14, "PBEsol": 0.03, "RPBE": 0.07}}, "agreement": "r²SCAN, r²SCAN+rVV10, PBEsol and RPBE put the static binding energy from 0.15 to 0.26 eV, a spread of 44% of r²SCAN's value.", "log₁₀ of the vacancies per host atom that would trap half of the guests": {"100 °C": {"r²SCAN": -2.3, "r²SCAN+rVV10": -2.3, "PBEsol": -0.8, "RPBE": -1.4}, "400 °C": {"r²SCAN": -1.1, "r²SCAN+rVV10": -1.1, "PBEsol": -0.3, "RPBE": -0.6}, "800 °C": {"r²SCAN": -0.5, "r²SCAN+rVV10": -0.5, "PBEsol": 0.0, "RPBE": -0.2}}, "log₁₀ of the solubility in this form, with vacancies in equilibrium": {"under H₂": {"100 °C": {"r²SCAN": -13.9, "r²SCAN+rVV10": -15.5, "PBEsol": -15.3, "RPBE": -14.4}, "400 °C": {"r²SCAN": -8.9, "r²SCAN+rVV10": -9.7, "PBEsol": -9.6, "RPBE": -9.1}, "800 °C": {"r²SCAN": -6.5, "r²SCAN+rVV10": -7.0, "PBEsol": -6.9, "RPBE": -6.6}}}, "in r²SCAN": {"form": "The guest lies 1.47 Å from the nearest site, which is one of Pd. Site with no atom of its own within 0.7 Å: Pd (1.5 Å from the guest).", "guest's nearest atoms' distances, Å": {"Pd": [1.78, 1.78, 1.78]}, "guest's Bader charge, e": -0.03, "guest's Bader volume, Å³": 3.9, "quanta of the guest's vibrations, meV": [111, 111, 120], "relaxation volume, Å³": -3.1, "strain energy of the fixed cell, eV": 0.0, "atoms around the guest (x y z from it, Å)": "Pd -1.09 1.09 0.88; Pd 0.88 1.09 -1.09; Pd -1.09 -0.88 -1.09; Pd -1.08 -2.78 0.85; Pd 2.78 1.08 0.85; Pd 0.85 -2.78 -1.08; Pd 2.78 -0.85 -1.08; Pd 0.85 1.08 2.78; Pd -1.08 -0.85 2.78; Pd 0.85 3.07 0.85; Pd -3.07 -0.85 0.85; Pd 0.85 -0.85 -3.07; Pd -1.10 3.06 -1.10; Pd -3.06 1.10 -1.10; Pd -1.10 1.10 -3.06"}}}, "run_times": ["a perfect crystal, relaxed in r²SCAN in VASP, 3 runs (1 atoms): 55 to 82 s each on 32 vCPUs (AMD EPYC).", "a perfect crystal, relaxed in PBEsol in VASP, 2 runs (1 atoms): 44 to 87 s each on 32 vCPUs (AMD EPYC).", "a perfect crystal, relaxed in RPBE in VASP, 2 runs (1 atoms): 51 to 67 s each on 32 vCPUs (AMD EPYC).", "a perfect crystal, relaxed in r²SCAN+rVV10 in VASP, 2 runs (1 atoms): 38 to 64 s each on 32 vCPUs (AMD EPYC).", "a reference gas, relaxed in r²SCAN in VASP, with its vibrations (2 atoms): 197 s on 16 vCPUs (AMD EPYC).", "a reference gas, relaxed in PBEsol in VASP, with its vibrations (2 atoms): 195 s on 16 vCPUs (AMD EPYC).", "a reference gas, relaxed in RPBE in VASP, with its vibrations (2 atoms): 90 s on 16 vCPUs (AMD EPYC).", "a reference gas, relaxed in r²SCAN+rVV10 in VASP, with its vibrations (2 atoms): 550 s on 16 vCPUs (AMD EPYC).", "single points in r²SCAN and r²SCAN+rVV10 in VASP, with Bader charges by critic2, and r²SCAN's levels on the fine mesh, 6 runs (107 to 109 atoms): 2,719 to 4,586 s each on 32 vCPUs (AMD EPYC, Intel Xeon).", "a PBEsol single point in VASP, on the coarse mesh, 6 runs (107 to 109 atoms): 579 to 959 s each on 16 vCPUs (AMD EPYC, Intel Xeon).", "a RPBE single point in VASP, on the coarse mesh, 6 runs (107 to 109 atoms): 672 to 1,103 s each on 16 vCPUs (AMD EPYC, Intel Xeon).", "a search for forms and paths with the learned potential PET-OMat-S 1.0, which only proposes structures (109 atoms): 373 s on 8 vCPUs (AMD EPYC).", "a search for forms and paths with the learned potential PET-MAD-S 1.6, which only proposes structures (109 atoms): 660 s on 8 vCPUs (AMD EPYC).", "the choice of the next runs, with any further paths from the learned potential PET-OMat-S 1.0, 3 runs: 2 s each on 4 vCPUs (AMD EPYC).", "a r²SCAN single point in VASP, to screen a proposed structure, 8 runs (108 to 109 atoms): 895 to 1,337 s each on 16 vCPUs (AMD EPYC, Intel Xeon).", "a r²SCAN relaxation in VASP, with the guest's force constants, 5 runs (108 to 109 atoms): 1,683 to 3,075 s each on 32 vCPUs (AMD EPYC, Intel Xeon).", "a r²SCAN search for a saddle in VASP, with the guest's force constants and a descent to its ends (109 atoms): 5,885 s on 32 vCPUs (AMD EPYC).", "PBEsol single points in VASP, with and without spin, 3 runs (108 to 109 atoms): 2,044 to 2,559 s each on 16 vCPUs (AMD EPYC).", "a search for single sites' forms with the learned potential PET-MAD-S 1.6, which only proposes structures (107 atoms): 170 s on 4 vCPUs (AMD EPYC).", "a search for single sites' forms with the learned potential PET-OMat-S 1.0, which only proposes structures (107 atoms): 77 s on 4 vCPUs (AMD EPYC).", "a r²SCAN relaxation in VASP (107 atoms): 1,907 s on 32 vCPUs (AMD EPYC).", "a search for the guest's forms at a vacancy with the learned potential PET-OMat-S 1.0, which only proposes structures (108 atoms): 133 s on 8 vCPUs (AMD EPYC).", "a search for the guest's forms at a vacancy with the learned potential PET-MAD-S 1.6, which only proposes structures (108 atoms): 330 s on 8 vCPUs (AMD EPYC)."]}